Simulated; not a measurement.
{"formula": "Sc6Ni5Ge", "space_group": "Cmmm", "property": "orbital make-up of the electronic states", "method": {"name": "r²SCAN, with Löwdin's projections of the states", "program": "our DFT code", "known_error": "In our tests on 61 crystals, our DFT code and VASP agreed within 0.05 eV on a centre and 1 point on a share nine times in ten, but another choice of orbitals often changes a share by 10 to 60% of itself, and typically moves a centre by 0.1 eV, or by 0.3 for an early metal's d and 0.7 for a metal's p."}, "notes": ["Our DFT code projects the states on free atoms' orbitals, made orthogonal by Löwdin's method, and our own script averages over energy, so counts and shares are approximate.", "A shell's centre is the mean energy of the middle 80% of its filled states, over all its element's atoms, and its marks are the means around their 10% and 90% points. Its count includes its share of the bonds, so a formally empty shell has one too.", "Energies are from the Fermi level, and states are counted down to −12 eV, or −17 for Sc 3d, Ge 4s and Ge 4p. A shell may have gaps between its marks, so its centre is a mean and needn't be a level. Weight in a distant band can pull a mark far out, and the centre too.", "Densities of states are of both spins, and are converged to about 5%, except beside narrow peaks and in dips. Those at the Fermi level are averaged over about 0.1 eV, so beside a steep edge they take in its tail.", "The rest of the states lies in shells that aren't named, such as most elements' outer s, or in no orbital, as between the atoms. Most metals' empty p shells aren't projected on, so their neighbours' counts and shares take in part of that weight.", "The d shell of Sc is wide enough to take in part of the neighbours' states, so its weight in the filled states and at the Fermi level can be too high."], "values": {"filled_shells": {"Sc 3d": {"electrons_per_atom": 1.9, "centre_eV": -2.16, "lower_mark_eV": -3.9, "upper_mark_eV": -0.4}, "Ni 3d": {"electrons_per_atom": 8.9, "centre_eV": -1.99, "lower_mark_eV": -2.8, "upper_mark_eV": -1.1}, "Ge 4s": {"electrons_per_atom": 1.4, "centre_eV": -9.08, "lower_mark_eV": -9.6, "upper_mark_eV": -5.1}, "Ge 4p": {"electrons_per_atom": 3.4, "centre_eV": -2.97, "lower_mark_eV": -4.9, "upper_mark_eV": -0.7}}, "states_at_the_fermi_level_per_eV_per_atom": 0.68, "mean_states_per_eV_per_atom_in_ranges_from_the_fermi_level": {"−1.5 to 0 eV": 0.69, "−0.3 to 0 eV": 0.69, "0 to 0.3 eV": 0.57, "0 to 1.5 eV": 0.84}, "shares_at_the_fermi_level_percent": {"Sc 3d": 40, "Ni 3d": 34, "Ge 4p": 6, "the rest": 20}, "states_at_the_fermi_level_per_eV_per_atom_of_its_element": {"Sc 3d": 0.54, "Ni 3d": 0.55, "Ge 4s": 0.026, "Ge 4p": 0.47}}, "structure": {"cell": {"a": 4.493, "b": 13.493, "c": 6.374}, "sites": [["Sc", "4k", 0, 0, 0.2406], ["Sc", "8n", 0, 0.3296, 0.2456], ["Ni", "2b", 0.5, 0, 0], ["Ni", "4i", 0, 0.1643, 0], ["Ni", "4j", 0, 0.167, 0.5], ["Ge", "2c", 0.5, 0, 0.5]], "relaxed_in": "r²SCAN", "starting_structure": "a guess, made by putting other elements into a known structure and scaling its cell"}, "ground_state": {"method": "r²SCAN", "program": "our DFT code", "energy_above_hull_meV_per_atom": 57, "magnetic_order": "none"}, "notes_on_the_results": {"notes": ["Within 1.5 eV of the Fermi level the density of states, per eV and atom and averaged over about 0.1 eV, is highest (1.48) at +1.10 eV. It stays above half of that from +0.68 to +1.28 eV. Within 1.5 eV of the Fermi level it is lowest (0.47) at +1.35 eV.", "The remaining notes are on the crystal's structure and ground state.", "The crystal's relaxation began in space group P2/m with 12 atoms in the primitive cell, and ended within 0.03 Å of the higher symmetry of space group Cmmm."]}, "run_times": {"this_property": ["Our DFT code, r²SCAN single point with density of states (12 atoms, 384 k-points, 2,816-point k-mesh for the density of states): 53 s on 16 vCPUs (AMD EPYC)."]}}